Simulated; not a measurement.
{"material": "Cm B₄C(010) on R3m GeTe(11-20)", "family": "junctions of semiconductors and insulators", "design": {"substrate": "GeTe", "film": "B4C", "fit": 1}, "method": "One abrupt interface between two stoichiometric slabs in vacuum, at 0 K, with the film strained to the substrate. Indices are on the axes of each space group's standard setting. Each crystal was relaxed beforehand in r²SCAN+rVV10 in VASP. The learned potential PET-MAD ranked its faces and endings, and with D3 chose the arrangement, and but for magnetic metals and some other magnets set the film's thinning and inner displacements and each slab's far face, which DFT holds as they are. r²SCAN+rVV10 in our DFT code (PAW, 480 eV, dipole correction) relaxed up to 6 Å on each side of the interface, and the same atoms of each slab alone, for up to three pairs of endings. The values are those of the pair with the highest work of separation less the cost of its two cuts, which is the potential's less what the bare slabs gain in DFT. Band edges are those of the unstrained bulk crystals in HSE06, plus any spin–orbit shift, lined up by the atoms' potentials in each slab's middle, and followed to the interface along any field there. The spin–orbit shifts of GeTe are HSE06's own, on that build. They're how far the whole zone's edges move, against the mean potential, when the coupling is turned on.", "check_against_measurements": {"summary": "The valence offsets were compared with published measurements on 103 pairs, whatever face was measured, and the conduction offsets on 40, many of them derived from measured gaps. They were 0.91 and 0.93 eV off (root mean square). Half of the valence offsets were within 0.38 eV, but 19 missed by over 1 eV, and the worst by 3.9 eV. Sorted afterwards, those with a face that is said to be made neutral by a partly filled plane, or with a warning of a field, did no better than predicting no change, and those with a gap of over 6 eV were about 1.2 eV off. The work and the dipole are unchecked. About a fifth of the library was added after this comparison: most of its magnets, ordered alloys and semimetals, every crystal of over 24 atoms, and those with Pr, Nd or a noble gas.", "properties": {"valence offset": {"bar": "missed, with a mean error in a change of 0.92 eV, against a bar of 0.35 and 1.76 for predicting no change", "least_change_taken_as_resolved": "0.95 eV"}, "conduction offset": {"bar": "missed, with a mean error in a change of 0.70 eV, against a bar of 0.35 and 1.42 for predicting no change", "least_change_taken_as_resolved": "0.95 eV"}}}, "known_limit": "Our DFT code often warns that a k-mesh, which is shifted off Γ, lacks the crystal's symmetry. For 107 bulk crystals with that warning, the HSE06 gaps were within 0.1 eV of VASP's. Its effect on the slabs is untested.", "warnings": ["B₄C is a small ordered cell, which stands for a crystal whose mixed atoms are usually disordered. Its gap and band edges may differ from a random one's by a few tenths of an eV.", "Real boron carbide's gap is much narrower than any ordered cell's.", "Nothing tests how far the two crystals would react in time, or whether this interface could be grown. Other faces, endings or oxygen contents can give very different values."], "caution": "Some of these results are doubtful; see the notes after them.", "substrate": {"formula": "GeTe", "space_group": "R3m", "lattice_lengths_A": [4.177, 4.177, 10.751], "face": "(11-20)", "cells_in_the_ending": 1, "outer_planes_before_relaxing": "GeTe, GeTe at 2.1 Å", "on_the_relaxed_bare_face": "each element's outermost atom lies at a depth of 0.0 Å for Te and 0.2 Å for Ge", "hse06_gap_eV": 0.6, "r2scan_rvv10_gap_without_spin_orbit_coupling_eV": 0.55, "spin_orbit_coupling_included": true, "bare_ionisation_energy_eV": 4.65, "bare_electron_affinity_eV": 4.05}, "film": {"formula": "B4C", "space_group": "Cm", "lattice_lengths_A": [8.747, 5.592, 5.041], "face": "(010)", "cells_in_the_ending": 1, "outer_planes_before_relaxing": "B₂, B₂ at 0.5 Å, B₄C₃ at 1.4 Å, B₂ at 2.3 Å", "on_the_relaxed_bare_face": "each element's outermost atom lies at a depth of 0.0 Å for B and 1.3 Å for C", "note": "The lattice lengths are the unstrained crystal's, and the bare levels the strained film's.", "hse06_gap_eV": 3.78, "r2scan_rvv10_gap_without_spin_orbit_coupling_eV": 3.19, "spin_orbit_coupling_included": false, "bare_ionisation_energy_eV": 6.27, "bare_electron_affinity_eV": 2.49}, "fit": "2 cells of B₄C(010) on 3 of GeTe(11-20), with [101] along [1-102], in 77.8 Å² and 246 atoms; the film is strained by +4.8% and −4.0% in the plane and +0.4% along its normal", "values": {"valence_offset_eV": -2.13, "conduction_offset_eV": 1.06, "work_of_separation_J_per_m2": null, "shortest_distance_across_A": 2.04, "interface_dipole_eV": -0.5, "alignment": "straddling (type I), with the lower conduction edge in GeTe and the higher valence edge in GeTe"}, "standard_errors": {}, "definitions": {"valence_offset_eV": "The film's valence edge less the substrate's.", "conduction_offset_eV": "The film's conduction edge less the substrate's.", "work_of_separation_J_per_m2": "The energy to part the interface into two relaxed slabs, with the film still strained.", "shortest_distance_across_A": "The shortest distance between an atom of the substrate and one of the film.", "interface_dipole_eV": "How far joining raises the film's levels against the substrate's, from where a common vacuum level puts them."}, "search": ["GeTe ends, before relaxing and in one cell of its face, in GeTe, GeTe at 2.1 Å", "B₄C ends, before relaxing and in one cell of its face, in B₂, B₂ at 0.5 Å, B₄C₃ at 1.4 Å, B₂ at 2.3 Å"], "other_endings": null, "bonding": "shortest distance across 2.04 Å (C–Ge, the film's atom first); contacts within 1.17 times their covalent radii and 0.7 Å of both atoms' shortest: C–Ge 1.3 per nm² at 2.04 Å, B–Ge 3.9 per nm² at 2.17–2.26 Å, B–Te 5.1 per nm² at 2.19–2.41 Å, C–Te 2.6 per nm² at 2.26–2.43 Å", "structure": {"cell_A": [[4.6, 6.002, 0.0], [-8.358, 6.002, 0.0], [0.0, 0.0, 53.76]], "symbols": "Ge Te Ge Te Ge Te Ge Te Ge Te Ge Te Ge Te Ge Te Ge Te Ge Te Ge Te Ge Te Ge Te Ge Te Ge Te Ge Te Ge Te Ge Te Ge Te Ge Te Ge Te Ge Te Ge Te Ge Te Ge Te Ge Te Ge Te Ge Te Ge Te Ge Te Ge Te Ge Te Ge Te B B B B B B B B C C C B B B B B B B B B B B B C C C B B B B B B B B B B B B C C C B B B B B B B B B B B B C C C B B B B B B B B B B B B C C C B B B B B B B B B B B B C C C B B B B B B B B B B B B C C C B B B B B B B B B B B B C C C B B B B B B B B B B B B C C C B B B B B B B B B B B B C C C B B B B B B B B B B B B C C C B B B B B B B B B B B B C C C B B B B", "substrate_atoms": 66, "positions_from_the_learned_potential_A": [[-4.34, 6.07, 7.46], [0.07, 8.76, 7.19], [-1.96, 8.94, 9.07], [-6.56, 5.78, 9.26], [-4.13, 6.08, 11.54], [0.1, 8.8, 11.46], [-1.76, 8.99, 13.52], [-6.51, 5.79, 13.52], [-4.06, 5.99, 15.61], [0.11, 8.8, 15.61], [-1.76, 8.99, 17.7], [-6.51, 5.79, 17.7], [-4.06, 5.99, 19.79], [0.11, 8.8, 19.79], [-1.76, 8.99, 21.87], [-6.51, 5.79, 21.87], [-3.97, 5.95, 24.08], [0.02, 8.82, 24.03], [-1.9, 8.95, 26.03], [-6.78, 5.84, 26.28], [-5.86, 6.62, 30.04], [0.27, 8.9, 27.84], [4.3, 6.07, 7.46], [-4.25, 8.76, 7.19], [2.08, 2.94, 9.07], [2.08, 5.78, 9.26], [-0.09, 0.08, 11.54], [-4.22, 8.8, 11.46], [2.28, 2.99, 13.52], [2.13, 5.79, 13.52], [4.58, 5.99, 15.61], [-4.21, 8.8, 15.61], [2.28, 2.99, 17.7], [2.13, 5.79, 17.7], [4.58, 5.99, 19.79], [-4.21, 8.8, 19.79], [2.28, 2.99, 21.87], [2.13, 5.79, 21.87], [4.42, 5.89, 24.02], [-4.23, 8.79, 24.0], [2.14, 2.96, 25.92], [2.1, 5.78, 25.92], [-0.6, 0.94, 27.53], [-4.68, 9.08, 28.63], [-0.02, 6.07, 7.46], [-0.21, 2.76, 7.19], [-2.24, 2.94, 9.07], [-2.24, 5.78, 9.26], [0.19, 6.08, 11.54], [-0.18, 2.79, 11.46], [-2.04, 2.99, 13.52], [-2.19, 5.79, 13.52], [0.26, 5.99, 15.61], [-0.17, 2.79, 15.61], [-2.04, 2.99, 17.7], [-2.19, 5.79, 17.7], [0.26, 5.99, 19.79], [-0.17, 2.79, 19.79], [-2.04, 2.99, 21.87], [-2.19, 5.79, 21.87], [-0.01, 6.01, 24.05], [-0.06, 2.75, 23.96], [-1.8, 2.85, 26.03], [-2.04, 5.82, 26.22], [-0.38, 6.4, 28.65], [-1.75, 3.7, 29.72], [-0.94, 4.36, 46.57], [-2.57, 4.46, 46.57], [-1.71, 5.73, 46.05], [-1.81, 3.08, 46.05], [-0.27, 5.21, 45.26], [-3.24, 5.48, 45.26], [-3.3, 3.62, 45.28], [0.52, 7.38, 45.46], [-0.39, 3.43, 45.24], [0.12, 8.7, 45.13], [0.95, 6.07, 45.14], [-1.83, 2.88, 44.33], [-1.71, 5.92, 44.32], [-0.71, 8.83, 43.86], [1.77, 5.97, 43.85], [-2.65, 4.46, 43.84], [-0.91, 4.34, 43.81], [-1.92, 1.41, 43.33], [-1.61, 7.39, 43.32], [-4.75, 3.68, 42.43], [1.18, 6.98, 42.42], [1.19, 5.11, 42.43], [0.31, 2.86, 42.4], [-0.21, 7.92, 42.42], [-0.13, 4.24, 42.44], [-3.41, 4.49, 42.44], [-1.61, 7.39, 41.53], [-1.93, 1.41, 41.52], [-0.92, 4.34, 41.06], [-2.64, 4.45, 41.04], [1.75, 5.96, 41.01], [-0.71, 8.84, 41.0], [-1.72, 5.91, 40.54], [-1.82, 2.89, 40.52], [-0.36, 5.19, 39.62], [-3.2, 5.47, 39.62], [-3.2, 3.62, 39.62], [0.58, 7.37, 39.63], [-0.42, 3.42, 39.62], [0.1, 8.74, 39.62], [0.97, 5.99, 39.62], [-1.82, 2.89, 38.72], [-1.72, 5.91, 38.71], [-0.71, 8.84, 38.25], [1.75, 5.95, 38.23], [-2.64, 4.46, 38.2], [-0.92, 4.33, 38.19], [-1.93, 1.41, 37.73], [-1.61, 7.39, 37.72], [-4.75, 3.69, 36.82], [1.19, 6.97, 36.82], [1.19, 5.12, 36.82], [0.37, 2.87, 36.82], [-0.21, 7.92, 36.81], [-0.11, 4.24, 36.82], [-3.42, 4.49, 36.82], [-1.61, 7.39, 35.92], [-1.93, 1.41, 35.9], [-0.92, 4.34, 35.44], [-2.64, 4.45, 35.43], [1.75, 5.96, 35.4], [-0.71, 8.84, 35.38], [-1.72, 5.91, 34.92], [-1.82, 2.89, 34.91], [-0.34, 5.18, 34.02], [-3.2, 5.46, 34.01], [-3.2, 3.61, 34.01], [0.55, 7.36, 34.02], [-0.41, 3.42, 34.02], [0.09, 8.73, 34.0], [0.99, 5.98, 33.99], [-1.81, 2.87, 33.13], [-1.69, 5.9, 33.08], [-0.7, 8.87, 32.63], [1.75, 5.95, 32.58], [-2.6, 4.43, 32.6], [-0.87, 4.29, 32.62], [-1.89, 1.41, 32.13], [-1.61, 7.41, 32.05], [-4.71, 3.74, 31.18], [1.15, 7.01, 31.22], [1.18, 5.13, 31.07], [0.64, 2.79, 31.15], [-0.23, 8.0, 31.21], [-0.05, 4.08, 31.27], [-3.28, 4.44, 31.15], [-1.6, 7.54, 30.24], [-1.98, 1.51, 30.37], [1.61, 6.14, 29.7], [-0.82, 9.03, 29.75], [-5.12, 7.36, 46.57], [-6.75, 7.46, 46.57], [-5.89, 8.73, 46.05], [-5.99, 6.08, 46.05], [-4.45, 8.21, 45.26], [0.94, 2.47, 45.26], [-7.47, 6.62, 45.28], [-3.66, 10.38, 45.46], [-4.57, 6.43, 45.24], [4.3, 5.7, 45.13], [-3.23, 9.07, 45.14], [-6.01, 5.88, 44.33], [-5.88, 8.92, 44.32], [3.46, 5.83, 43.86], [-2.41, 8.98, 43.85], [-6.83, 7.46, 43.84], [-5.09, 7.34, 43.81], [-6.1, 4.41, 43.33], [2.57, 4.39, 43.32], [-0.57, 0.68, 42.43], [-3.0, 9.98, 42.42], [-2.99, 8.12, 42.43], [-3.87, 5.86, 42.4], [-4.39, 10.92, 42.42], [-4.31, 7.24, 42.44], [0.77, 1.49, 42.44], [2.57, 4.39, 41.53], [-6.11, 4.41, 41.52], [-5.1, 7.34, 41.06], [-6.82, 7.46, 41.04], [-2.43, 8.96, 41.01], [3.47, 5.84, 41.0], [-5.9, 8.91, 40.54], [-6.0, 5.89, 40.52], [-4.54, 8.19, 39.62], [0.98, 2.47, 39.62], [-7.37, 6.62, 39.62], [-3.6, 10.38, 39.63], [-4.6, 6.42, 39.62], [4.28, 5.74, 39.62], [-3.21, 8.99, 39.62], [-6.0, 5.89, 38.72], [-5.9, 8.91, 38.71], [3.47, 5.84, 38.25], [-2.43, 8.96, 38.23], [-6.82, 7.46, 38.2], [-5.1, 7.34, 38.19], [-6.11, 4.41, 37.73], [2.57, 4.39, 37.72], [-0.58, 0.69, 36.82], [-2.99, 9.97, 36.82], [-2.98, 8.12, 36.82], [-3.81, 5.87, 36.82], [-4.39, 10.92, 36.81], [-4.29, 7.24, 36.82], [0.76, 1.49, 36.82], [2.57, 4.39, 35.92], [-6.11, 4.41, 35.9], [-5.1, 7.34, 35.44], [-6.82, 7.46, 35.43], [-2.43, 8.96, 35.4], [3.47, 5.84, 35.38], [-5.9, 8.91, 34.92], [-6.0, 5.89, 34.91], [-4.53, 8.19, 34.02], [0.97, 2.46, 34.01], [-7.39, 6.62, 34.01], [-3.65, 10.37, 34.04], [-4.6, 6.43, 34.03], [4.26, 5.74, 34.0], [-3.2, 8.99, 34.01], [-6.0, 5.88, 33.16], [-5.89, 8.9, 33.05], [3.49, 5.86, 32.59], [-2.43, 8.94, 32.63], [-6.81, 7.44, 32.6], [-5.08, 7.29, 32.64], [-6.08, 4.43, 32.16], [2.59, 4.41, 32.0], [-0.5, 0.65, 31.02], [-3.02, 10.02, 31.28], [-3.06, 8.11, 31.19], [-3.53, 5.88, 31.13], [-4.36, 10.95, 31.31], [-4.3, 7.09, 31.29], [0.95, 1.38, 31.07], [2.8, 4.72, 30.13], [-6.16, 4.48, 30.38], [-2.59, 9.08, 29.83], [3.26, 6.32, 29.36]], "relaxed_positions_A": [[-4.34, 6.07, 7.46], [0.07, 8.76, 7.19], [-1.96, 8.94, 9.07], [-6.56, 5.78, 9.26], [-4.13, 6.08, 11.54], [0.1, 8.8, 11.46], [-1.76, 8.99, 13.52], [-6.51, 5.79, 13.52], [-4.06, 5.99, 15.61], [0.11, 8.8, 15.61], [-1.76, 8.99, 17.7], [-6.51, 5.79, 17.7], [-4.06, 5.99, 19.79], [0.11, 8.8, 19.79], [-1.76, 8.99, 21.87], [-6.51, 5.79, 21.87], [-4.05, 5.95, 24.0], [0.1, 8.82, 24.08], [-1.91, 9.04, 26.03], [-6.68, 5.78, 26.13], [-6.14, 6.52, 29.87], [0.32, 8.8, 27.91], [4.3, 6.07, 7.46], [-4.25, 8.76, 7.19], [2.08, 2.94, 9.07], [2.08, 5.78, 9.26], [-0.09, 0.08, 11.54], [-4.22, 8.8, 11.46], [2.28, 2.99, 13.52], [2.13, 5.79, 13.52], [4.58, 5.99, 15.61], [-4.21, 8.8, 15.61], [2.28, 2.99, 17.7], [2.13, 5.79, 17.7], [4.58, 5.99, 19.79], [-4.21, 8.8, 19.79], [2.28, 2.99, 21.87], [2.13, 5.79, 21.87], [4.39, 5.92, 24.08], [-4.22, 8.79, 24.05], [2.12, 3.14, 25.96], [2.11, 5.83, 26.02], [0.34, 1.01, 28.19], [-4.56, 9.08, 28.63], [-0.02, 6.07, 7.46], [-0.21, 2.76, 7.19], [-2.24, 2.94, 9.07], [-2.24, 5.78, 9.26], [0.19, 6.08, 11.54], [-0.18, 2.79, 11.46], [-2.04, 2.99, 13.52], [-2.19, 5.79, 13.52], [0.26, 5.99, 15.61], [-0.17, 2.79, 15.61], [-2.04, 2.99, 17.7], [-2.19, 5.79, 17.7], [0.26, 5.99, 19.79], [-0.17, 2.79, 19.79], [-2.04, 2.99, 21.87], [-2.19, 5.79, 21.87], [0.14, 5.95, 24.12], [-0.08, 2.79, 23.94], [-2.06, 3.1, 25.79], [-2.19, 5.8, 26.03], [-0.22, 6.21, 28.61], [-1.79, 3.59, 29.65], [-0.91, 4.3, 46.62], [-2.54, 4.4, 46.62], [-1.68, 5.68, 46.11], [-1.77, 3.02, 46.1], [-0.23, 5.15, 45.31], [-3.21, 5.42, 45.31], [-3.26, 3.56, 45.33], [0.56, 7.32, 45.51], [-0.35, 3.38, 45.29], [0.15, 8.64, 45.18], [0.99, 6.01, 45.19], [-1.8, 2.82, 44.38], [-1.67, 5.87, 44.37], [-0.68, 8.77, 43.91], [1.8, 5.92, 43.9], [-2.61, 4.4, 43.89], [-0.88, 4.28, 43.86], [-1.89, 1.35, 43.38], [-1.58, 7.34, 43.37], [-4.71, 3.62, 42.48], [1.22, 6.92, 42.47], [1.23, 5.06, 42.48], [0.34, 2.8, 42.45], [-0.18, 7.86, 42.47], [-0.09, 4.18, 42.49], [-3.38, 4.43, 42.49], [-1.57, 7.33, 41.58], [-1.89, 1.35, 41.57], [-0.89, 4.28, 41.11], [-2.6, 4.4, 41.09], [1.79, 5.9, 41.06], [-0.68, 8.78, 41.05], [-1.68, 5.85, 40.59], [-1.78, 2.83, 40.57], [-0.33, 5.13, 39.67], [-3.17, 5.41, 39.67], [-3.16, 3.56, 39.67], [0.61, 7.32, 39.68], [-0.39, 3.36, 39.67], [0.13, 8.69, 39.68], [1.01, 5.93, 39.67], [-1.79, 2.83, 38.77], [-1.68, 5.85, 38.76], [-0.68, 8.78, 38.3], [1.79, 5.9, 38.29], [-2.6, 4.4, 38.26], [-0.89, 4.28, 38.24], [-1.89, 1.35, 37.78], [-1.57, 7.33, 37.77], [-4.72, 3.63, 36.87], [1.22, 6.91, 36.87], [1.23, 5.06, 36.87], [0.4, 2.82, 36.87], [-0.18, 7.86, 36.87], [-0.08, 4.18, 36.87], [-3.38, 4.43, 36.87], [-1.57, 7.33, 35.97], [-1.89, 1.35, 35.95], [-0.89, 4.28, 35.5], [-2.6, 4.4, 35.48], [1.79, 5.9, 35.45], [-0.68, 8.78, 35.43], [-1.68, 5.85, 34.97], [-1.78, 2.83, 34.96], [-0.31, 5.14, 34.06], [-3.17, 5.39, 34.04], [-3.17, 3.54, 34.05], [0.58, 7.29, 34.05], [-0.39, 3.36, 34.07], [0.12, 8.66, 34.05], [1.03, 5.92, 34.05], [-1.78, 2.83, 33.18], [-1.67, 5.84, 33.12], [-0.69, 8.8, 32.69], [1.76, 5.9, 32.63], [-2.59, 4.39, 32.62], [-0.85, 4.25, 32.63], [-1.87, 1.37, 32.21], [-1.59, 7.34, 32.11], [-4.69, 3.68, 31.22], [1.19, 6.95, 31.27], [1.21, 5.05, 31.12], [0.55, 2.75, 31.15], [-0.2, 7.94, 31.26], [-0.05, 4.07, 31.27], [-3.27, 4.38, 31.17], [-1.54, 7.45, 30.28], [-1.92, 1.42, 30.45], [1.72, 6.07, 29.76], [-0.8, 8.96, 29.79], [-5.09, 7.3, 46.62], [-6.72, 7.4, 46.62], [-5.86, 8.68, 46.11], [-5.95, 6.02, 46.1], [-4.41, 8.15, 45.31], [0.97, 2.42, 45.31], [-7.44, 6.56, 45.33], [-3.62, 10.32, 45.51], [-4.53, 6.38, 45.29], [4.33, 5.64, 45.18], [-3.19, 9.01, 45.19], [-5.98, 5.82, 44.38], [-5.85, 8.87, 44.37], [3.5, 5.77, 43.91], [-2.38, 8.92, 43.9], [-6.79, 7.4, 43.89], [-5.06, 7.28, 43.86], [-6.07, 4.35, 43.38], [2.6, 4.34, 43.37], [-0.53, 0.62, 42.48], [-2.96, 9.92, 42.47], [-2.95, 8.06, 42.48], [-3.83, 5.8, 42.45], [-4.36, 10.87, 42.47], [-4.27, 7.18, 42.49], [0.8, 1.43, 42.49], [2.6, 4.33, 41.58], [-6.07, 4.35, 41.57], [-5.07, 7.28, 41.11], [-6.78, 7.4, 41.09], [-2.39, 8.9, 41.06], [3.5, 5.78, 41.05], [-5.86, 8.85, 40.59], [-5.96, 5.83, 40.57], [-4.51, 8.13, 39.67], [1.01, 2.41, 39.67], [-7.34, 6.56, 39.67], [-3.57, 10.32, 39.68], [-4.57, 6.36, 39.67], [4.31, 5.68, 39.68], [-3.17, 8.93, 39.67], [-5.96, 5.83, 38.77], [-5.86, 8.85, 38.76], [3.5, 5.78, 38.3], [-2.39, 8.9, 38.29], [-6.78, 7.4, 38.26], [-5.07, 7.28, 38.24], [-6.07, 4.35, 37.78], [2.61, 4.33, 37.77], [-0.54, 0.63, 36.87], [-2.95, 9.92, 36.87], [-2.95, 8.06, 36.87], [-3.78, 5.82, 36.87], [-4.36, 10.86, 36.87], [-4.26, 7.18, 36.87], [0.8, 1.43, 36.87], [2.6, 4.33, 35.97], [-6.07, 4.35, 35.95], [-5.07, 7.28, 35.5], [-6.78, 7.4, 35.48], [-2.39, 8.9, 35.45], [3.5, 5.78, 35.43], [-5.86, 8.85, 34.97], [-5.96, 5.83, 34.96], [-4.5, 8.13, 34.06], [1.01, 2.4, 34.06], [-7.35, 6.54, 34.07], [-3.61, 10.3, 34.06], [-4.57, 6.36, 34.07], [4.29, 5.67, 34.05], [-3.16, 8.93, 34.07], [-5.97, 5.83, 33.19], [-5.85, 8.84, 33.12], [3.5, 5.81, 32.68], [-2.42, 8.88, 32.68], [-6.78, 7.39, 32.66], [-5.05, 7.24, 32.64], [-6.06, 4.36, 32.22], [2.62, 4.35, 32.07], [-0.49, 0.68, 31.22], [-3.0, 9.94, 31.32], [-3.03, 8.01, 31.22], [-3.68, 5.79, 31.05], [-4.34, 10.94, 31.31], [-4.3, 7.06, 31.28], [0.94, 1.36, 31.21], [2.79, 4.61, 30.2], [-6.15, 4.42, 30.43], [-2.56, 9.02, 29.87], [3.48, 6.14, 29.58]], "largest_force_eV_per_A": 0.06}, "notes_on_the_results": {"warnings": ["The slab of B₄C carries a field, by which its levels are put 0.21 eV lower at the interface than in its middle. The values are less sure for that.", "Alone, the slab of B₄C has states deep in its gap, as a face that isn't fully reconstructed does. Its bare levels, the dipole and the work may therefore be far from a real surface's, and so may the line-up where the crystals hardly bond.", "The joined cell has next to no gap in r²SCAN, so the offsets depend on how the states there are filled.", "The joined cell has rearranged, moving an atom of Ge in GeTe by 2.8 Å, and another search could end elsewhere.", "The crystals have begun to react or mix, and the values include that. These atoms have lost at least half of their shortest bonds to their own crystal, and are bonded to the other: 1 Ge of GeTe (from Te to C), 1 Ge of GeTe (from Te to B), 1 Te of GeTe (from Ge to B) and 1 Te of GeTe (from Ge to C).", "The comparison with measurements had no search of the whole zone, and took every spin–orbit shift from r²SCAN, so it doesn't test how the edges of GeTe are found here."], "why_null": "Values of work_of_separation_J_per_m2 and other_endings that aren't known to be sound are left out."}, "run_times": ["structure search with the learned potential PET-MAD and D3 (246 atoms): 1,113 s on 16 vCPUs (AMD EPYC).", "r²SCAN+rVV10 potentials and edges of a bulk crystal in our DFT code, 2 runs (2 to 15 atoms): 5 to 11 s each on 16 vCPUs (AMD EPYC).", "HSE06 band edges of a bulk crystal in our DFT code, 2 runs (2 to 15 atoms): 6 to 11 s each on 16 vCPUs (AMD EPYC).", "r²SCAN+rVV10 relaxation of a slab in our DFT code, 5 runs (66 to 246 atoms): 67 to 1,501 s each on 16 vCPUs (Intel Xeon).", "r²SCAN+rVV10 single point of a slab in our DFT code, 5 runs (66 to 246 atoms): 37 to 759 s each on 16 vCPUs (AMD EPYC, Intel Xeon).", "HSE06 band edges of GeTe, at listed points and over the zone, in our DFT code (2 atoms): 11 s on 16 vCPUs (AMD EPYC).", "HSE06 band edges of GeTe over the zone, without and with spin–orbit coupling, each started from r²SCAN, in our DFT code (2 atoms): 110 s on 16 vCPUs (Intel Xeon).", "HSE06 band edges of B₄C, at listed points and over the zone, in our DFT code (15 atoms): 14 s on 16 vCPUs (AMD EPYC)."]}